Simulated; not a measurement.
{"series": "added HCl, on a rearranged form of bare monoclinic ZrO₂(001)", "what_changes": "the coverage", "about": "These values are gathered from the members' own records, and the series may have further members that aren't given here. A pair of members is compared in the methods that have both. The methods disagree on it if two put it in opposite orders, each by more than any stated margin, and it's otherwise too close to tell if one is within that margin. Signs are counted likewise. A percentage is null where the mean size is within the margin. Agreement between methods doesn't show that they're right.", "quantities": [{"quantity": "the mean energy of HCl(g) → HCl(surface, split or whole), in eV", "methods_and_checks": ["r²SCAN+rVV10, on the lowest structures that a search on learned potentials and DFT's relaxations found. A mean or a change counts from the starting surface. RPBE, rev-vdW-DF2 and HSE06 are single points on the r²SCAN+rVV10 structures and lattice, and of those only rev-vdW-DF2 has dispersion. The cell keeps the untreated lattice, so a modified layer can be strained. Energies have no zero-point, thermal or spin–orbit terms, and none is a barrier. These values haven't been checked against measurements. The starting surface is a rearranged form, which a search with nothing added found below the surface as it was first made."], "members": [{"member": "0.9 per nm², or 1/4 for each (1×1) cell of the unreconstructed face", "note": "The added atoms lie on the surface, and break none of its back bonds. Still whole: 0 of the 1 HCl.", "r²SCAN+rVV10": -2.86, "RPBE": -1.87, "rev-vdW-DF2": -2.56, "HSE06": -2.41}, {"member": "2.8 per nm², or 3/4 for each (1×1) cell of the unreconstructed face", "note": "Back bonds broken in the cell: 1. Added atoms that lie beneath a neighbour, other than H on N, O or a halogen: 0. Still whole: 0 of the 3 HCl. New bonds among the surface's own atoms: 1 Zr–O.", "r²SCAN+rVV10": -2.18, "RPBE": -1.2, "rev-vdW-DF2": -1.91, "HSE06": -1.76}, {"member": "5.6 per nm², or 3/2 for each (1×1) cell of the unreconstructed face", "note": "Back bonds broken in the cell: 2. Added atoms that lie beneath a neighbour, other than H on N, O or a halogen: 0. Still whole: 0 of the 6 HCl. New bonds among the surface's own atoms: 2 Zr–O. These changes count from the rearranged start. Of the back bonds of the surface as it was first made it breaks fewer (none), so some may only undo that rearrangement.", "r²SCAN+rVV10": -1.76, "RPBE": -0.75, "rev-vdW-DF2": -1.49, "HSE06": -1.37}, {"member": "8.4 per nm², or 9/4 for each (1×1) cell of the unreconstructed face", "note": "Back bonds broken in the cell: 4. Added atoms that lie beneath a neighbour, other than H on N, O or a halogen: 1. Atoms other than H, N, O, S and halogens that lie over 1.2 Å from the starting places that they best match: 1 Zr (up to 3.9 Å; 1 lifted by over 1.5 Å, and at most 2.8). Still whole: 0 of the 9 HCl. New bonds among the surface's own atoms: 2 Zr–O.", "r²SCAN+rVV10": -1.48, "RPBE": -0.65, "rev-vdW-DF2": -1.27, "HSE06": -1.16}, {"member": "11.2 per nm², or 3 for each (1×1) cell of the unreconstructed face", "note": "Back bonds broken in the cell: 10. Added atoms that lie beneath a neighbour, other than H on N, O or a halogen: 3. Atoms other than H, N, O, S and halogens that lie over 1.2 Å from the starting places that they best match: 2 Zr (up to 4.8 Å; 2 lifted by over 1.5 Å, and at most 4.0). Still whole: 0 of the 12 HCl. New bonds among the surface's own atoms: 3 Zr–O. Formed, and still on the surface: 2 H₂O (2 bonded to an atom of the surface).", "r²SCAN+rVV10": -1.28, "RPBE": -0.62, "rev-vdW-DF2": -1.12, "HSE06": -1.01}], "agreement": {"margin": 0.03, "all methods": {"on_each_member's_sign": {"agree": 5, "disagree": 0}, "on_each_pair's_order": {"agree": 9, "disagree": 0, "too_close_to_tell": 1}}, "RPBE against r²SCAN+rVV10": {"on_each_member's_sign": {"agree": 5, "disagree": 0}, "on_each_pair's_order": {"agree": 9, "disagree": 0, "too_close_to_tell": 1}, "mean_difference": 0.894, "mean_absolute_difference_as_percent_of_the_mean_size": 46.8, "mean_absolute_difference_in_changes_between_members_as_percent_of_their_mean_size": 22.3}, "rev-vdW-DF2 against r²SCAN+rVV10": {"on_each_member's_sign": {"agree": 5, "disagree": 0}, "on_each_pair's_order": {"agree": 10, "disagree": 0}, "mean_difference": 0.242, "mean_absolute_difference_as_percent_of_the_mean_size": 12.7, "mean_absolute_difference_in_changes_between_members_as_percent_of_their_mean_size": 8.8}, "HSE06 against r²SCAN+rVV10": {"on_each_member's_sign": {"agree": 5, "disagree": 0}, "on_each_pair's_order": {"agree": 10, "disagree": 0}, "mean_difference": 0.37, "mean_absolute_difference_as_percent_of_the_mean_size": 19.4, "mean_absolute_difference_in_changes_between_members_as_percent_of_their_mean_size": 11.9}}}, {"quantity": "the rise of the vacuum level over the slab's inside, in eV", "methods_and_checks": [{"for": ["0.9 per nm², or 1/4 for each (1×1) cell of the unreconstructed face"], "about": "r²SCAN+rVV10, on the lowest structures that a search on learned potentials and DFT's relaxations found. A mean or a change counts from the starting surface. RPBE, rev-vdW-DF2 and HSE06 are single points on the r²SCAN+rVV10 structures and lattice, and of those only rev-vdW-DF2 has dispersion. The cell keeps the untreated lattice, so a modified layer can be strained. Energies have no zero-point, thermal or spin–orbit terms, and none is a barrier. These values haven't been checked against measurements. The starting surface is a rearranged form, which a search with nothing added found below the surface as it was first made."}, {"for": ["2.8 per nm², or 3/4 for each (1×1) cell of the unreconstructed face", "5.6 per nm², or 3/2 for each (1×1) cell of the unreconstructed face", "8.4 per nm², or 9/4 for each (1×1) cell of the unreconstructed face", "11.2 per nm², or 3 for each (1×1) cell of the unreconstructed face"], "about": "r²SCAN+rVV10, on the lowest structures that a search on learned potentials and DFT's relaxations found. A mean or a change counts from the starting surface. RPBE, rev-vdW-DF2 and HSE06 are single points on the r²SCAN+rVV10 structures and lattice, and of those only rev-vdW-DF2 has dispersion. The cell keeps the untreated lattice, so a modified layer can be strained. Energies have no zero-point, thermal or spin–orbit terms, and none is a barrier. These values haven't been checked against measurements. The starting surface is a rearranged form, which a search with nothing added found below the surface as it was first made. A rebuilt layer's shift of levels depends on the structure that its search ended in, which all the methods share. In 76 such layers a second search moved it by a mean 22% (0.24 eV) in r²SCAN+rVV10, and by up to 2 eV, with a change of sign. It moved 78 plain overlayers' shifts by a mean 4%, and seven of those by 0.05 to 0.5 eV."}], "members": [{"member": "0.9 per nm², or 1/4 for each (1×1) cell of the unreconstructed face", "r²SCAN+rVV10": -0.25, "RPBE": -0.23, "rev-vdW-DF2": -0.26, "HSE06": -0.26}, {"member": "2.8 per nm², or 3/4 for each (1×1) cell of the unreconstructed face", "r²SCAN+rVV10": 0.03, "RPBE": 0.07, "rev-vdW-DF2": 0.0, "HSE06": 0.02}, {"member": "5.6 per nm², or 3/2 for each (1×1) cell of the unreconstructed face", "r²SCAN+rVV10": 0.24, "RPBE": 0.28, "rev-vdW-DF2": 0.17, "HSE06": 0.21}, {"member": "8.4 per nm², or 9/4 for each (1×1) cell of the unreconstructed face", "r²SCAN+rVV10": 0.98, "RPBE": 1.02, "rev-vdW-DF2": 0.87, "HSE06": 1.0}, {"member": "11.2 per nm², or 3 for each (1×1) cell of the unreconstructed face", "r²SCAN+rVV10": 0.43, "RPBE": 0.52, "rev-vdW-DF2": 0.36, "HSE06": 0.42}], "agreement": {"margin": 0.03, "all methods": {"on_each_member's_sign": {"agree": 4, "disagree": 0, "too_close_to_tell": 1}, "on_each_pair's_order": {"agree": 10, "disagree": 0}}, "RPBE against r²SCAN+rVV10": {"on_each_member's_sign": {"agree": 4, "disagree": 0, "too_close_to_tell": 1}, "on_each_pair's_order": {"agree": 10, "disagree": 0}, "mean_difference": 0.046, "mean_absolute_difference_as_percent_of_the_mean_size": 11.9, "mean_absolute_difference_in_changes_between_members_as_percent_of_their_mean_size": 4.9}, "rev-vdW-DF2 against r²SCAN+rVV10": {"on_each_member's_sign": {"agree": 4, "disagree": 0, "too_close_to_tell": 1}, "on_each_pair's_order": {"agree": 10, "disagree": 0}, "mean_difference": -0.058, "mean_absolute_difference_as_percent_of_the_mean_size": 15.0, "mean_absolute_difference_in_changes_between_members_as_percent_of_their_mean_size": 8.4}, "HSE06 against r²SCAN+rVV10": {"on_each_member's_sign": {"agree": 4, "disagree": 0, "too_close_to_tell": 1}, "on_each_pair's_order": {"agree": 10, "disagree": 0}, "mean_difference": -0.008, "mean_absolute_difference_as_percent_of_the_mean_size": 4.1, "mean_absolute_difference_in_changes_between_members_as_percent_of_their_mean_size": 3.5}}}, {"quantity": "the energy to take off H₂O(g), in eV", "methods_and_checks": ["r²SCAN+rVV10. Each value is one local removal from the lowest structure that a search found, with ligands from within 5 Å. What stays behind was only relaxed, so a value is an upper bound, and can jump by several eV between members with the atom that was within reach and how well its hole heals. All the methods share those structures, so their agreement doesn't make such a jump a trend in etching. None has been checked against a measurement. RPBE, rev-vdW-DF2 and HSE06 are single points on the r²SCAN+rVV10 structures and lattice, and of those only rev-vdW-DF2 has dispersion. The cell keeps the untreated lattice, so a modified layer can be strained. Energies have no zero-point, thermal or spin–orbit terms, and none is a barrier."], "members": [{"member": "2.8 per nm², or 3/4 for each (1×1) cell of the unreconstructed face", "note": "Bonds cut: 2 Zr–O and 2 O–H. It had none of its 2 ligands, and took 2 from other atoms.", "r²SCAN+rVV10": 2.05, "RPBE": 1.13, "rev-vdW-DF2": 1.81, "HSE06": 1.67}, {"member": "5.6 per nm², or 3/2 for each (1×1) cell of the unreconstructed face", "note": "Bonds cut: 2 Zr–O and 1 O–H. It had 1 of its 2 ligands, and took 1 from other atoms.", "r²SCAN+rVV10": 1.66, "RPBE": 0.75, "rev-vdW-DF2": 1.4, "HSE06": 1.39}, {"member": "8.4 per nm², or 9/4 for each (1×1) cell of the unreconstructed face", "note": "Bonds cut: 2 Zr–O and 1 O–H. It had 1 of its 2 ligands, and took 1 from other atoms.", "r²SCAN+rVV10": 1.46, "RPBE": 0.83, "rev-vdW-DF2": 1.28, "HSE06": 1.25}, {"member": "11.2 per nm², or 3 for each (1×1) cell of the unreconstructed face", "note": "Bonds cut: 1 Zr–O. It had 2 of its 2 ligands already.", "r²SCAN+rVV10": 0.95, "RPBE": 0.71, "rev-vdW-DF2": 0.86, "HSE06": 0.82}], "agreement": {"margin": 0.03, "all methods": {"on_each_member's_sign": {"agree": 4, "disagree": 0}, "on_each_pair's_order": {"agree": 5, "disagree": 1}}, "RPBE against r²SCAN+rVV10": {"on_each_member's_sign": {"agree": 4, "disagree": 0}, "on_each_pair's_order": {"agree": 5, "disagree": 1}, "mean_difference": -0.675, "mean_absolute_difference_as_percent_of_the_mean_size": 44.1, "mean_absolute_difference_in_changes_between_members_as_percent_of_their_mean_size": 66.3}, "rev-vdW-DF2 against r²SCAN+rVV10": {"on_each_member's_sign": {"agree": 4, "disagree": 0}, "on_each_pair's_order": {"agree": 6, "disagree": 0}, "mean_difference": -0.192, "mean_absolute_difference_as_percent_of_the_mean_size": 12.6, "mean_absolute_difference_in_changes_between_members_as_percent_of_their_mean_size": 16.3}, "HSE06 against r²SCAN+rVV10": {"on_each_member's_sign": {"agree": 4, "disagree": 0}, "on_each_pair's_order": {"agree": 6, "disagree": 0}, "mean_difference": -0.247, "mean_absolute_difference_as_percent_of_the_mean_size": 16.2, "mean_absolute_difference_in_changes_between_members_as_percent_of_their_mean_size": 23.1}}}, {"quantity": "the energy to take off ZrCl₄(g), in eV", "methods_and_checks": ["r²SCAN+rVV10. Each value is one local removal from the lowest structure that a search found, with ligands from within 5 Å. What stays behind was only relaxed, so a value is an upper bound, and can jump by several eV between members with the atom that was within reach and how well its hole heals. All the methods share those structures, so their agreement doesn't make such a jump a trend in etching. None has been checked against a measurement. RPBE, rev-vdW-DF2 and HSE06 are single points on the r²SCAN+rVV10 structures and lattice, and of those only rev-vdW-DF2 has dispersion. The cell keeps the untreated lattice, so a modified layer can be strained. Energies have no zero-point, thermal or spin–orbit terms, and none is a barrier."], "members": [{"member": "5.6 per nm², or 3/2 for each (1×1) cell of the unreconstructed face", "note": "Bonds cut: 5 Zr–O and 7 Zr–Cl. It had 1 of its 4 ligands, and took 3 from other atoms.", "r²SCAN+rVV10": 4.59, "RPBE": 0.63, "rev-vdW-DF2": 3.77, "HSE06": 2.85}, {"member": "8.4 per nm², or 9/4 for each (1×1) cell of the unreconstructed face", "note": "Bonds cut: 2 Zr–O and 3 Zr–Cl. It had 4 of its 4 ligands, but by the net change it left 1 of those behind, and took 1 from other atoms.", "r²SCAN+rVV10": 2.16, "RPBE": -0.59, "rev-vdW-DF2": 1.72, "HSE06": 0.94}, {"member": "11.2 per nm², or 3 for each (1×1) cell of the unreconstructed face", "note": "Bonds cut: 1 Zr–O and 2 Zr–Cl. It had 4 of its 4 ligands already. With the rest in its lowest known form it would be 1.96 eV in r²SCAN+rVV10.", "r²SCAN+rVV10": 2.35, "RPBE": 0.34, "rev-vdW-DF2": 2.02, "HSE06": 1.27}], "agreement": {"margin": 0.03, "all methods": {"on_each_member's_sign": {"agree": 2, "disagree": 1}, "on_each_pair's_order": {"agree": 3, "disagree": 0}}, "RPBE against r²SCAN+rVV10": {"on_each_member's_sign": {"agree": 2, "disagree": 1}, "on_each_pair's_order": {"agree": 3, "disagree": 0}, "mean_difference": -2.91, "mean_absolute_difference_as_percent_of_the_mean_size": 95.8, "mean_absolute_difference_in_changes_between_members_as_percent_of_their_mean_size": 80.2}, "rev-vdW-DF2 against r²SCAN+rVV10": {"on_each_member's_sign": {"agree": 3, "disagree": 0}, "on_each_pair's_order": {"agree": 3, "disagree": 0}, "mean_difference": -0.53, "mean_absolute_difference_as_percent_of_the_mean_size": 17.5, "mean_absolute_difference_in_changes_between_members_as_percent_of_their_mean_size": 20.2}, "HSE06 against r²SCAN+rVV10": {"on_each_member's_sign": {"agree": 3, "disagree": 0}, "on_each_pair's_order": {"agree": 3, "disagree": 0}, "mean_difference": -1.35, "mean_absolute_difference_as_percent_of_the_mean_size": 44.4, "mean_absolute_difference_in_changes_between_members_as_percent_of_their_mean_size": 27.2}}}]}